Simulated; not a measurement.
{"property": "local vibrational modes of a defect", "host": "silicon", "formula": "Si", "defect": "Te on a site of Si paired with an interstitial O", "symbol": "Te_Si–O_i", "charge": "+1", "space_group_of_the_host": "Fd-3m", "series": ["Local modes of an interstitial O paired with another defect, in silicon", "Local modes of Te_Si–O_i in silicon, by charge", "Local modes of Te_Si–O_i(+1) across hosts"], "method": "Every value is calculated by DFT, and not measured, in the plane-wave PAW program VASP 6.6.1, and is in the meta-GGA r²SCAN unless it's under another method's name. The cell has 216 sites, on the lattice of r²SCAN in our DFT code, with one mean-value k-point, a cutoff of 500 eV and the PAW files O_GW_new, Si and Te_GW. Its charge has a uniform background, and its forces no correction for that. Each run began with a rough one in PBEsol, from neutral atoms, whose mismatch in charge can set off a BRMIX warning there. The form and spin that it starts from were the lowest at this charge in HSE06, in a search of many sites, shapes and spins in our DFT code, on an earlier build, in which this charge is stable for some Fermi levels. That leaves out states whose carrier spreads into the host's bands. Such a search misses a lower form in about 4% of cases. r²SCAN relaxed that start, and moved the light atom (O#1) by ±0.02 Å along three axes. The other force constants began as the perfect supercell's in r²SCAN, with guessed springs for new bonds. Those that a local mode needs were then calculated, by further moves along it, until at least 95% of it lay along calculated moves. That analysis is by our own code. To compare methods, r²SCAN, the screened hybrid HSE06 and the GGAs PBEsol and RPBE were each set to relax the defect in a cell of 64 sites with one k-point, and to move it there along the highest of those modes, up to three (only the highest of a degenerate set), allowing for a small change in their shape. All keep that one lattice. Each method's own would change its values. There is no dispersion term, spin–orbit coupling, temperature or zero-point expansion of the lattice.", "lab_check": "For modes of heavier atoms, r²SCAN passed a check against 45 measured lines in semiconductors, with none in an oxide. It found no mode for one. Its harmonic values of the rest were 2.0% off on average and 9% at worst, and its changes between defects in one host were 8% off, with the right sign in 269 of the 270 that were over 3%. HSE06 was about 2% off, and PBEsol and RPBE 3 to 4% too low. Over both H and heavier atoms, 45 isotope shifts were 4.6% off. Most of the measured lines were read in abstracts, reviews and tables, and no mode in a gap of the host's bands was among them.", "known_error": "In four defects in silicon, a 2×2×2 k-mesh changed the local modes in this cell by at most 1.3%. But it changed the two of H beside Pt by 6% and 25%, and H beside Ag didn't converge on it, so a defect with a deep level and a soft bond can be much further off. Harder PAW files at 950 eV changed 115 defects' modes by 0.5% on average and 7% at most. Moving every atom changed three defects' by at most 0.2%. A mode near a band's edge can count as local in one cell and not in another, and one can be missed if it's weakly localised, above all in a gap, or if it lies mostly on a displaced neighbour. Under 1,000 cm⁻¹ HSE06's values, which come from its forces, are now and then rough. ", "definitions": "A local mode here lies outside the perfect crystal's phonon bands (over 1% above their top, or in a gap and 2.5% clear of them), and has at least 30% of its kinetic energy on the light atoms and their neighbours. The defect's other atoms may have modes of their own, which are given apart, and only where they were calculated and lie over 2% above the bands. The point group is that of the atoms within about 3 Å of the defect, to 0.05 Å. Modes that it makes degenerate are given as one, at their mean, since the cell's shape and its k-points can split them, and can lower the point group too. Wavenumbers are harmonic unless they're called anharmonic, and are for each element's commonest isotope. Whether a mode shows in infrared absorption or Raman scattering isn't calculated. A light atom's force constants and own wavenumbers are with every other atom held, along its three principal axes, and aren't lines of a spectrum. Its quartiles are those of the wavenumbers among which its kinetic energy along that axis is shared once all atoms move. Inside the host's bands these are rough, since they rest mostly on the perfect crystal's force constants, and are no sharp lines. A small v is a vacancy.", "structure_in_r²SCAN": {"shape": "One Te lies on a 4-fold site of Si, with 4 Si at 2.59 to 2.67 Å and 1 O at 3.03 Å. One O lies between the sites, with 2 Si at 1.60 to 1.63 Å. Those two atoms are 3.03 Å apart. Of the host's other atoms, these have drawn apart: Si–Si from 2.36 to 3.17 Å.", "point_group": "Cs", "atoms_Å": {"O#1": "0.000 0.000 0.000", "Si#2": "-0.733 1.220 0.728", "Si#3": "1.011 -0.779 -1.014", "Te#4": "-2.118 -0.503 2.111"}, "largest_force_left_eV/Å": 0.007}, "electrons_in_r²SCAN": {"net_spin_μB": 1, "least_gap_within_one_spin_at_the_k_point_eV": 0.31, "energies_of_other_net_spins_above_it_unrelaxed_with_64_sites_and_one_k_point_eV": {"3 μB": 1.43}}, "top_of_the_host's_phonon_bands_in_r²SCAN": "519 cm⁻¹, from the force constants of a perfect cell of 216 sites.", "local_modes": [{"r²SCAN_wavenumber_cm⁻¹": 1134, "degeneracy": 1, "lies": "118% above the host's phonon bands", "motion": "O#1 moves to and fro between Si#2 and Si#3, lengthening one distance as it shortens the other: an asymmetric stretch.", "shares_of_its_kinetic_energy": {"O#1": 0.8, "Si#2": 0.13, "Si#3": 0.07}, "moves_for_a_longest_of_1": {"O#1": "0.55 -0.64 -0.55", "Si#2": "-0.13 0.24 0.13", "Si#3": "-0.14 0.11 0.15"}, "changes_of_bonds_with_those_moves": {"O#1–Si#2": 1.28, "O#1–Si#3": -1.21}, "direction_of_O#1's_move": "4° from a ⟨111⟩ direction", "isotopes_in_r²SCAN": [{"change": "¹⁸O in place of ¹⁶O at O#1", "wavenumber_cm⁻¹": 1083, "shift_cm⁻¹": -51.5}], "by_method_with_64_sites_and_one_k_point_cm⁻¹": {"r²SCAN": 1129, "HSE06": 1141, "PBEsol": 1065, "RPBE": 1067}, "methods'_range_as_%_of_their_mean": 6.9}, {"r²SCAN_wavenumber_cm⁻¹": 632, "degeneracy": 1, "lies": "22% above the host's phonon bands", "motion": "It's mostly a motion of other atoms, with under a tenth of its kinetic energy on O#1.", "shares_of_its_kinetic_energy": {"Si#3": 0.47, "Si#2": 0.45, "O#1": 0.05}, "moves_for_a_longest_of_1": {"O#1": "-0.25 -0.26 0.25", "Si#2": "-0.42 0.77 0.41", "Si#3": "0.62 -0.47 -0.63"}, "changes_of_bonds_with_those_moves": {"O#1–Si#2": 0.94, "O#1–Si#3": 1.19}, "isotopes_in_r²SCAN": [{"change": "¹⁸O in place of ¹⁶O at O#1", "wavenumber_cm⁻¹": 630, "shift_cm⁻¹": -1.9}], "by_method_with_64_sites_and_one_k_point_cm⁻¹": {"r²SCAN": 645, "HSE06": 649, "PBEsol": 624, "RPBE": 620}, "methods'_range_as_%_of_their_mean": 4.4}], "light_atoms_in_r²SCAN": [{"atom": "O#1", "neighbours_Å": {"Si#2": 1.599, "Si#3": 1.63}, "angle_between_them_°": 159, "principal_axes": [{"axis": "-0.55 0.63 0.55", "force_constant_eV/Å²": 61.1, "own_wavenumber_cm⁻¹": 1019, "quartiles_cm⁻¹": [1130, 1130, 1130]}, {"axis": "-0.44 -0.78 0.45", "force_constant_eV/Å²": 2.78, "own_wavenumber_cm⁻¹": 217, "quartiles_cm⁻¹": [60, 150, 210]}, {"axis": "0.71 0.00 0.70", "force_constant_eV/Å²": 1.16, "own_wavenumber_cm⁻¹": 140, "quartiles_cm⁻¹": [50, 50, 180]}]}], "bonds_by_method_with_64_sites_and_one_k_point_Å": {"mean from O#1 to Si#2 and Si#3": {"r²SCAN": 1.615, "HSE06": 1.611, "PBEsol": 1.633, "RPBE": 1.636}}, "host_crystal": {"primitive_cell_Å": ["0.0000 2.7221 -2.7221", "-2.7221 -2.7221 0.0000", "0.0000 2.7221 2.7221"], "supercell_matrices": {"216 sites": [[-3, -6, -3], [-3, 0, 3], [-3, 0, -3]], "64 sites": [[-2, -4, -2], [-2, 0, 2], [-2, 0, -2]]}}, "run_times": ["r²SCAN relaxation, force constants and local modes, in VASP, in the main cell (217 atoms): 9,056 s on 32 vCPUs (Intel Xeon).", "r²SCAN relaxation and displacements, in VASP, in the small cell (65 atoms): 823 s on 16 vCPUs (Intel Xeon).", "HSE06 relaxation and displacements, in VASP, in the small cell (65 atoms): 1,246 s on 32 vCPUs (Intel Xeon).", "PBEsol relaxation and displacements, in VASP, in the small cell (65 atoms): 376 s on 16 vCPUs (AMD EPYC).", "RPBE relaxation and displacements, in VASP, in the small cell (65 atoms): 296 s on 16 vCPUs (AMD EPYC).", "r²SCAN single point at another spin, in VASP, in the small cell (65 atoms): 99 s on 16 vCPUs (AMD EPYC)."]}